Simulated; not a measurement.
{"material": "I4/mmm Mn₂Au(001) on P4/nmm WO₃(001)", "family": "metals on semiconductors and insulators", "design": {"substrate": "WO3", "film": "Mn2Au", "fit": 1}, "method": "One abrupt interface between two stoichiometric slabs in vacuum, at 0 K, with the film strained to the substrate. Indices are on the axes of each space group's standard setting. Each crystal was relaxed beforehand in r²SCAN+rVV10 in VASP. The learned potential PET-MAD ranked its faces and endings, and with D3 chose the arrangement, and but for magnetic metals and some other magnets set the film's thinning and inner displacements and each slab's far face, which DFT holds as they are. r²SCAN+rVV10 in our DFT code (PAW, 480 eV, dipole correction) relaxed up to 6 Å on each side of the interface, and the same atoms of each slab alone, for up to three pairs of endings. The values are those of the pair with the highest work of separation less the cost of its two cuts, which is the potential's less what the bare slabs gain in DFT. Band edges are those of the unstrained bulk crystals in HSE06, plus any spin–orbit shift from r²SCAN in VASP, lined up by the atoms' potentials in each slab's middle, and followed to the interface along any field there.", "check_against_measurements": {"summary": "The barriers were compared with published measurements on 249 pairs, whatever face was measured and with a pair's two barriers related by its measured gap, and were 0.45 eV off for electrons and 0.53 for holes (root mean square), with the largest misses on wide gaps. Their differences between two substrates under one metal beat predicting none, though for electrons only narrowly without the gaps of over 5 eV, but those between two metals on one substrate didn't: they were 0.44 eV off against 0.38, though 70% of those measured at 0.2 eV or more had the right sign. The works were compared with those of 62 pairs, mostly from liquid drops on ceramics or glass and then raised by 28% (the median by which the solid metals' calculated surface energies exceed their liquids' measured surface tensions), and were 0.76 J/m² too high on average, most of all on nitrides, SiC and diamond, and their differences were worse than predicting none (1.04 against 0.54 J/m²). The dipole is unchecked. Where two metals' barriers were calculated to differ by 0.65 eV or more, the measured difference was typically a third of that, so a ranking of metals is the calculation's, and may not hold in real contacts. The 25 electron barriers that were calculated at 0.6 eV or less, with 1.5 eV or more for holes, were 0.5 eV too low on average. About a fifth of the library was added after this comparison: most of its magnets, ordered alloys and semimetals, every crystal of over 24 atoms, and those with Pr, Nd or a noble gas. Eleven electron barriers with those metals, seven of them Cr's, were then 0.77 eV off, or 0.43 without Cr on BN, which was 2.2 eV too low. Three more were stopped unfinished.", "properties": {"electron barrier": {"bar": "missed, with an error in a change of substrate of 0.63 eV, against a bar of 0.40 and 1.31 for predicting no change", "least_change_taken_as_resolved": "0.65 eV"}, "hole barrier": {"bar": "missed, with an error in a change of substrate of 0.80 eV, against a bar of 0.40 and 1.71 for predicting no change", "least_change_taken_as_resolved": "0.8 eV"}}, "failed": {"a barrier's change between two metals on one substrate": "an error of 0.44 eV, against a bar of 0.40 and 0.38 for predicting no change", "work of separation": "an error in a change of 1.04 J/m², against a bar of 0.45 and 0.54 for predicting no change"}}, "known_limit": "Against measurements of liquid metals on crystals with a gap, this method's works of separation did worse than predicting no change. They are those of ideal, clean faces, and can be many times the measured ones, above all on diamond, SiC and nitrides.", "warnings": ["r²SCAN often makes a magnetic metal's moments too large, as it may Mn₂Au's.", "Nothing tests how far the two crystals would react in time, or whether this interface could be grown. Other faces, endings or oxygen contents can give very different values."], "caution": "Some of these results are doubtful; see the notes after them.", "substrate": {"formula": "WO3", "space_group": "P4/nmm", "lattice_lengths_A": [5.302, 5.302, 3.92], "face": "(001)", "cells_in_the_ending": 1, "outer_planes_before_relaxing": "O, WO₄ at 2.0 Å, W at 2.3 Å (the cut goes through a plane of O₂, and leaves it partly filled, with O)", "on_the_relaxed_bare_face": "each element's outermost atom lies at a depth of 0.0 Å for O and 1.7 Å for W", "hse06_gap_eV": 1.66, "r2scan_rvv10_gap_without_spin_orbit_coupling_eV": 0.94, "spin_orbit_coupling_included": true, "bare_ionisation_energy_eV": 8.54, "bare_electron_affinity_eV": 6.88}, "film": {"formula": "Mn2Au", "space_group": "I4/mmm", "lattice_lengths_A": [3.306, 3.306, 8.453], "face": "(001)", "cells_in_the_ending": 1, "outer_planes_before_relaxing": "Mn, Mn at 1.4 Å, Au at 2.8 Å", "on_the_relaxed_bare_face": "each element's outermost atom lies at a depth of 0.0 Å for Mn and 2.8 Å for Au", "space_group_note": "The group is that without the spins. The cell was relaxed in a magnetic order of lower symmetry.", "note": "The lattice lengths are the unstrained crystal's, and the bare levels the strained film's.", "bare_work_function_eV": 3.98}, "fit": "5 cells of Mn₂Au(001) on 2 of WO₃(001), with [120] along [110], in 56.2 Å² and 141 atoms; the film is strained by +1.4% and +1.4% in the plane and −1.6% along its normal", "values": {"electron_barrier_eV": -0.64, "hole_barrier_eV": 2.3, "work_of_separation_J_per_m2": 1.84, "shortest_distance_across_A": 1.98, "interface_dipole_eV": -2.26}, "standard_errors": {"electron_barrier_eV": 0.64, "hole_barrier_eV": 0.64, "interface_dipole_eV": 0.64}, "definitions": {"electron_barrier_eV": "The substrate's conduction edge less the Fermi level.", "hole_barrier_eV": "The Fermi level less the substrate's valence edge.", "work_of_separation_J_per_m2": "The energy to part the interface into two relaxed slabs, with the film still strained.", "shortest_distance_across_A": "The shortest distance between an atom of the substrate and one of the film.", "interface_dipole_eV": "How far joining raises the film's levels against the substrate's, from where a common vacuum level puts them.", "standard_errors": "Rough allowances for tied endings, a field in a slab, charge in r²SCAN's bands or a semimetal's gap on the k-mesh. They aren't statistical, and leave out the method's own error."}, "search": ["the learned potential PET-MAD, with D3's dispersion, relaxed 32 placings of 2 pairs of endings, and has a work of separation of 3.37 J/m² for this one", "WO₃ ends, before relaxing and in one cell of its face, in O, WO₄ at 2.0 Å, W at 2.3 Å (the cut goes through a plane of O₂, and leaves it partly filled, with O)", "Mn₂Au ends, before relaxing and in one cell of its face, in Mn, Mn at 1.4 Å, Au at 2.8 Å", "the potential has no spin, and was given V in place of Mn", "in the search, magnetic Mn₂Au kept its bulk's structure throughout"], "other_endings": [], "bonding": "shortest distance across 1.98 Å (Mn–O, the film's atom first); contacts within 1.17 times their covalent radii and 0.7 Å of both atoms' shortest: Mn–O 17.8 per nm² at 1.98–2.05 Å", "magnetism": ["bulk Mn₂Au is antiferromagnetic, with 4.0 µB on Mn, which came lowest from 8 collinear starts in VASP's r²SCAN before it was relaxed, by 216 meV for each magnetic atom; longer and non-collinear orders weren't tried, and the real crystal's may differ", "in our DFT code's spheres, which differ from VASP's, its magnetic atoms nearest the interface have 3.4 to 3.6 µB on Mn, against 4.2 µB on Mn at the bare face; inside the slab they have 4.0 µB on Mn", "Mn₂Au's cells are counted as magnetic ones, and its slab's moments needn't cancel", "with spins started as in the bulk, the joined cell has −3.6 µB, and its parts 0.7"], "moments_of_the_structures_atoms_bohr_magnetons": [-0.0, -0.0, 0.0, -0.0, 0.0, 0.0, -0.0, -0.0, 0.0, -0.0, 0.0, 0.0, 0.0, 0.0, -0.0, -0.0, 0.0, -0.0, 0.0, 0.0, 0.0, 0.0, -0.0, -0.0, 0.0, -0.01, 0.0, 0.0, 0.0, 0.0, -0.01, -0.01, 0.0, -0.01, -0.01, 0.01, -0.01, -0.01, -0.03, -0.0, 0.01, -0.05, -0.0, 0.02, -0.0, 0.02, -0.18, 0.01, -0.0, -0.0, 0.0, 0.0, 0.0, -0.0, -0.0, -0.0, 0.0, -0.0, 0.0, 0.0, 0.0, 0.0, -0.0, -0.0, 0.0, -0.0, 0.0, 0.0, 0.0, 0.0, -0.0, -0.0, 0.0, -0.01, 0.0, 0.0, 0.0, 0.0, -0.01, -0.02, 0.0, -0.02, -0.0, 0.0, -0.0, 0.0, -0.07, -0.01, 0.02, -0.06, 0.03, 0.02, 0.02, 0.02, -0.42, 0.01, -0.07, -4.09, 4.01, -0.0, -4.0, 3.99, -0.01, -3.5, 3.64, -0.07, -4.09, 4.01, -0.0, -4.01, 3.99, -0.01, -4.01, 3.52, -0.07, -4.09, 4.01, -0.0, -4.01, 3.96, -0.01, -3.98, 3.39, -0.07, -4.09, 4.01, -0.0, -4.01, 3.98, -0.01, -3.52, 3.46, -0.07, -4.09, 4.01, -0.0, -4.01, 3.98, -0.01, -3.97, 3.43], "structure": {"cell_A": [[5.302, 5.302, 0.0], [-5.302, 5.302, 0.0], [0.0, 0.0, 50.4]], "symbols": "O W O O O O W O O W O O O O W O O W O O O O W O O W O O O O W O O W O O O O W O O W O O O O W O O W O O O O W O O W O O O O W O O W O O O O W O O W O O O O W O O W O O O O W O O W O O O O W O Au Mn Mn Au Mn Mn Au Mn Mn Au Mn Mn Au Mn Mn Au Mn Mn Au Mn Mn Au Mn Mn Au Mn Mn Au Mn Mn Au Mn Mn Au Mn Mn Au Mn Mn Au Mn Mn Au Mn Mn", "substrate_atoms": 96, "positions_from_the_learned_potential_A": [[-0.0, 2.65, 7.66], [0.01, 2.65, 9.35], [-1.35, 6.6, 9.62], [-3.95, 6.6, 9.62], [1.35, 4.01, 9.61], [3.94, 4.0, 9.61], [-2.65, 5.3, 10.04], [-0.0, 2.66, 11.67], [-2.65, 5.3, 11.75], [0.0, 2.65, 13.42], [-1.33, 6.63, 13.68], [1.33, 1.33, 13.68], [1.33, 3.98, 13.68], [3.98, 3.98, 13.68], [-2.65, 5.3, 13.94], [0.0, 2.65, 15.59], [-2.65, 5.3, 15.69], [0.0, 2.65, 17.34], [-1.33, 6.63, 17.6], [1.33, 1.33, 17.6], [1.33, 3.98, 17.6], [3.98, 3.98, 17.6], [-2.65, 5.3, 17.86], [0.0, 2.65, 19.51], [-2.65, 5.3, 19.61], [0.0, 2.65, 21.26], [-1.33, 6.63, 21.52], [1.33, 1.33, 21.52], [1.33, 3.98, 21.52], [3.98, 3.98, 21.52], [-2.65, 5.3, 21.78], [0.0, 2.65, 23.43], [-2.65, 5.3, 23.53], [0.0, 2.65, 25.18], [-1.33, 6.63, 25.44], [1.33, 1.33, 25.44], [1.33, 3.98, 25.44], [3.98, 3.98, 25.44], [-2.65, 5.33, 25.56], [0.46, 2.8, 27.45], [-2.65, 5.5, 27.45], [0.02, 2.8, 29.12], [-1.26, 6.46, 29.86], [1.23, 1.38, 29.92], [1.26, 4.15, 29.85], [-1.26, 9.23, 29.92], [-2.81, 5.22, 29.3], [-3.06, 4.53, 31.21], [-0.0, 7.95, 7.66], [0.01, 7.96, 9.35], [3.95, 6.6, 9.62], [1.35, 6.6, 9.62], [-3.96, 4.01, 9.61], [-1.36, 4.0, 9.61], [2.66, 5.3, 10.04], [-0.0, 7.96, 11.67], [2.65, 5.3, 11.75], [0.0, 7.95, 13.42], [-1.33, 1.33, 13.68], [1.33, 6.63, 13.68], [1.33, 9.28, 13.68], [-1.33, 3.98, 13.68], [2.65, 5.3, 13.94], [0.0, 7.95, 15.59], [2.65, 5.3, 15.69], [0.0, 7.95, 17.34], [-1.33, 1.33, 17.6], [1.33, 6.63, 17.6], [1.33, 9.28, 17.6], [-1.33, 3.98, 17.6], [2.65, 5.3, 17.86], [0.0, 7.95, 19.51], [2.65, 5.3, 19.61], [0.0, 7.95, 21.26], [-1.33, 1.33, 21.52], [1.33, 6.63, 21.52], [1.33, 9.28, 21.52], [-1.33, 3.98, 21.52], [2.65, 5.3, 21.78], [0.0, 7.95, 23.43], [2.65, 5.3, 23.53], [0.0, 7.95, 25.18], [-1.33, 1.33, 25.44], [1.33, 6.63, 25.44], [1.33, 9.28, 25.44], [-1.33, 3.98, 25.44], [2.65, 5.27, 25.54], [-0.46, 7.81, 27.45], [2.66, 5.1, 27.45], [-0.02, 7.81, 29.12], [-1.14, 1.32, 28.97], [1.46, 6.72, 29.25], [1.14, 9.28, 28.98], [-1.45, 3.89, 29.24], [2.82, 5.39, 29.27], [3.03, 6.05, 31.2], [2.64, 7.94, 42.74], [-3.73, 4.76, 41.34], [2.64, 7.94, 39.98], [-3.73, 4.76, 38.58], [2.64, 7.94, 37.18], [3.7, 5.82, 35.82], [2.64, 7.94, 34.42], [-3.73, 4.76, 33.02], [2.64, 7.94, 31.66], [0.52, 1.58, 42.74], [-0.54, 3.7, 41.34], [0.52, 1.58, 39.98], [-0.54, 3.7, 38.58], [0.52, 1.58, 37.18], [-3.73, 4.76, 35.82], [0.52, 1.58, 34.42], [-0.54, 3.7, 33.02], [0.52, 1.58, 31.66], [1.58, 4.76, 42.74], [0.52, 6.88, 41.34], [1.58, 4.76, 39.98], [0.52, 6.88, 38.58], [1.58, 4.76, 37.18], [2.64, 2.64, 35.82], [1.58, 4.76, 34.42], [0.52, 6.88, 33.02], [1.58, 4.76, 31.66], [-0.54, 9.01, 42.74], [3.7, 5.82, 41.34], [-0.54, 9.01, 39.98], [3.7, 5.82, 38.58], [-0.54, 9.01, 37.18], [0.52, 6.88, 35.82], [-0.54, 9.01, 34.42], [3.7, 5.82, 33.02], [-0.54, 9.01, 31.66], [-1.61, 5.82, 42.74], [2.64, 2.64, 41.34], [-1.61, 5.82, 39.98], [2.64, 2.64, 38.58], [-1.61, 5.82, 37.18], [-0.54, 3.7, 35.82], [-1.61, 5.82, 34.42], [2.64, 2.64, 33.02], [-1.61, 5.82, 31.66]], "relaxed_positions_A": [[-0.0, 2.65, 7.66], [0.01, 2.65, 9.35], [-1.35, 6.6, 9.62], [-3.95, 6.6, 9.62], [1.35, 4.01, 9.61], [3.94, 4.0, 9.61], [-2.65, 5.3, 10.04], [-0.0, 2.66, 11.67], [-2.65, 5.3, 11.75], [0.0, 2.65, 13.42], [-1.33, 6.63, 13.68], [1.33, 1.33, 13.68], [1.33, 3.98, 13.68], [3.98, 3.98, 13.68], [-2.65, 5.3, 13.94], [0.0, 2.65, 15.59], [-2.65, 5.3, 15.69], [0.0, 2.65, 17.34], [-1.33, 6.63, 17.6], [1.33, 1.33, 17.6], [1.33, 3.98, 17.6], [3.98, 3.98, 17.6], [-2.65, 5.3, 17.86], [0.0, 2.65, 19.51], [-2.65, 5.3, 19.61], [0.0, 2.65, 21.26], [-1.33, 6.63, 21.52], [1.33, 1.33, 21.52], [1.33, 3.98, 21.52], [3.98, 3.98, 21.52], [-2.65, 5.3, 21.78], [0.0, 2.65, 23.43], [-2.65, 5.3, 23.53], [0.0, 2.65, 25.18], [-1.33, 6.63, 25.44], [1.33, 1.33, 25.44], [1.33, 3.98, 25.44], [3.98, 3.98, 25.44], [-2.65, 5.32, 25.62], [0.3, 2.77, 27.36], [-2.66, 5.46, 27.47], [0.05, 2.73, 29.08], [-1.24, 6.5, 29.78], [1.31, 1.42, 29.88], [1.27, 4.07, 29.8], [-1.26, 9.15, 29.92], [-2.76, 5.2, 29.36], [-2.88, 4.66, 31.32], [-0.0, 7.95, 7.66], [0.01, 7.96, 9.35], [3.95, 6.6, 9.62], [1.35, 6.6, 9.62], [-3.96, 4.01, 9.61], [-1.36, 4.0, 9.61], [2.66, 5.3, 10.04], [-0.0, 7.96, 11.67], [2.65, 5.3, 11.75], [0.0, 7.95, 13.42], [-1.33, 1.33, 13.68], [1.33, 6.63, 13.68], [1.33, 9.28, 13.68], [-1.33, 3.98, 13.68], [2.65, 5.3, 13.94], [0.0, 7.95, 15.59], [2.65, 5.3, 15.69], [0.0, 7.95, 17.34], [-1.33, 1.33, 17.6], [1.33, 6.63, 17.6], [1.33, 9.28, 17.6], [-1.33, 3.98, 17.6], [2.65, 5.3, 17.86], [0.0, 7.95, 19.51], [2.65, 5.3, 19.61], [0.0, 7.95, 21.26], [-1.33, 1.33, 21.52], [1.33, 6.63, 21.52], [1.33, 9.28, 21.52], [-1.33, 3.98, 21.52], [2.65, 5.3, 21.78], [0.0, 7.95, 23.43], [2.65, 5.3, 23.53], [0.0, 7.95, 25.18], [-1.33, 1.33, 25.44], [1.33, 6.63, 25.44], [1.33, 9.28, 25.44], [-1.33, 3.98, 25.44], [2.65, 5.28, 25.65], [-0.31, 7.86, 27.36], [2.68, 5.13, 27.47], [-0.02, 7.83, 29.07], [-1.12, 1.29, 29.11], [1.41, 6.69, 29.22], [1.16, 9.29, 29.1], [-1.4, 3.89, 29.28], [2.79, 5.36, 29.38], [2.88, 5.99, 31.33], [2.67, 7.93, 42.87], [-3.69, 4.75, 41.47], [2.67, 7.93, 40.11], [-3.69, 4.75, 38.71], [2.67, 7.93, 37.31], [3.71, 5.82, 35.93], [2.68, 7.94, 34.52], [-3.7, 4.71, 33.12], [2.66, 7.96, 31.66], [0.55, 1.57, 42.87], [-0.51, 3.69, 41.47], [0.55, 1.57, 40.11], [-0.51, 3.69, 38.71], [0.55, 1.57, 37.31], [-3.67, 4.74, 35.93], [0.56, 1.54, 34.55], [-0.5, 3.62, 33.14], [0.75, 1.61, 31.79], [1.61, 4.75, 42.87], [0.55, 6.87, 41.47], [1.61, 4.75, 40.11], [0.55, 6.87, 38.71], [1.61, 4.75, 37.31], [2.67, 2.63, 35.94], [1.59, 4.78, 34.52], [0.55, 6.96, 33.15], [1.45, 4.58, 31.72], [-0.51, 9.0, 42.87], [3.73, 5.81, 41.47], [-0.51, 9.0, 40.11], [3.73, 5.81, 38.71], [-0.51, 9.0, 37.31], [0.55, 6.89, 35.93], [-0.52, 9.03, 34.56], [3.74, 5.84, 33.11], [-0.68, 8.94, 31.8], [-1.57, 5.81, 42.87], [2.67, 2.63, 41.47], [-1.57, 5.81, 40.11], [2.67, 2.63, 38.71], [-1.57, 5.81, 37.31], [-0.51, 3.68, 35.93], [-1.55, 5.79, 34.52], [2.68, 2.64, 33.21], [-1.38, 6.01, 31.72]], "largest_force_eV_per_A": 0.078}, "notes_on_the_results": {"warnings": ["Alone, the slab of WO₃ carries a field, by which its bare levels were moved 0.13 eV.", "WO₃'s bare levels, and so the dipole, are those of its partly filled plane, and may be far from a real surface's. So may the line-up, where the crystals hardly bond.", "The Fermi level has reached r²SCAN's own conduction band, whose carriers hold it back, so the barriers are less sure. The edges are read just behind the relaxed atoms.", "A negative barrier's size isn't reliable, since the edges were corrected after the charge had settled, and the k-mesh misses the band's extremum. It means that there is little or no barrier, and that the other is about the gap."]}, "run_times": ["structure search with the learned potential PET-MAD and D3 (141 atoms): 507 s on 16 vCPUs (AMD EPYC).", "r²SCAN+rVV10 potentials and edges of a bulk crystal in our DFT code (8 atoms): 8 s on 16 vCPUs (Intel Xeon).", "HSE06 band edges of a bulk crystal in our DFT code (8 atoms): 5 s on 16 vCPUs (AMD EPYC).", "r²SCAN+rVV10 relaxation of a slab in our DFT code, 5 runs (45 to 141 atoms): 29 to 3,509 s each on 16 vCPUs (AMD EPYC).", "r²SCAN+rVV10 single point of a slab in our DFT code (141 atoms): 486 s on 60 vCPUs (AMD EPYC).", "r²SCAN+rVV10 single point of a slab in our DFT code, 2 runs (45 to 96 atoms): 44 to 58 s each on 16 vCPUs (AMD EPYC, Intel Xeon)."]}